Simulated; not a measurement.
{"film": "amorphous In–Ga oxide (In:Ga = 1:2)", "defect": "one H in an oxygen vacancy", "series": "Single H atoms in oxygen vacancies in amorphous In–Ga oxide (In:Ga = 1:2), from site to site", "method": "Plane-wave PAW DFT in our DFT code, at the one k-point (¼, ¼, ¼) and at the film's own fixed lattice. r²SCAN found the structures, with the middle of a smooth cutoff at 330 eV in the searches and then at 540 eV. HSE06, DD-PBE0 and HISS are single points at those structures, at 510 eV. DD-PBE0 has 1/ε∞ = 0.284 of exact exchange, by the film's calculated ε∞, and HISS is a double range-separated hybrid. An even number of electrons was relaxed without spin, and then tested for a lower magnetic state in r²SCAN, but in the hybrids only at saddles with a narrow gap. \"HSE06, relaxed\" is no single point, but has each structure converged again in HSE06. At each charge DFT relaxed starting structures about the site, and for a full shell that stayed there a learned potential proposed more. The lowest form at the site was taken, which needn't be the lowest in the cell. Where hops were searched, it then settled, step by step, into any lower minimum that it reaches with its electrons kept, either over less than 0.2 eV or, if that minimum is no hop away, by a way no higher than its lowest hop. Values are for the settled form unless they say otherwise. Only forms with the H on metal were searched, and a hydroxyl beside trapped electrons may lie lower. Further electrons count as the defect's if a metal within 4.2 Å of the H has a good share of them, so their trap may be a new bond beside it. Some starts at −1 moved metals or an O by 1 to 3 Å to make room for one, and how fast such a form arises is unknown. The learned potential followed up only the first round of those starts, and only where that gave a new or lower form. A hop moves an O or H by over 1.5 Å to another site, or changes what an H is bonded to. It keeps any trapped electrons at every minimum and saddle on its way, and in r²SCAN has a barrier back of at least 0.15 eV. Its barrier is r²SCAN's highest saddle over the start, with no zero-point energy or correction for images. Where it has several, those within 0.1 eV of that one were tested too, and some lower ones, as where its prefactor is large. Its rate adds the waiting time over any of them that lengthens the wait by a quarter or more in some method. An untested one may still be the slowest. A rate is along that one way, and counts no time in any minimum but the start. A hop's end may fall further. A single hop may be undone, so these aren't the activation energies of diffusion. Climbing-image nudged elastic bands (NEBs) ran towards the likeliest neighbouring minima. A saddle was sought at each hump, and any that converged was relaxed down both sides, until saddles, or NEBs with no hump, joined the two ends, or a few rounds had run. The lowest hops found are given, with each sort of end in turn. Rates are from harmonic transition-state theory with quantum modes and no thermal expansion, times Skodje and Truhlar's tunnelling factor for a parabolic barrier. A prefactor is one saddle's rate divided by exp(−barrier/kT), so it includes the zero-point energy, which the barrier leaves out. Every method's rate has r²SCAN's prefactor, in which any other mode within 15 cm⁻¹ of zero counts as 15. The modes are the whole cell's, at the lower cutoff. Structures and charges are r²SCAN's. In, Ga and Zn count as bonded to O within 2.65, 2.35 and 2.5 Å, and to H within 2.45, 2.2 and 2.25. A bond to O is broken or made if it passes that by 0.15 Å on both sides. Coordinates are in Å from the O, the vacant site, the H or the middle of two H.", "film's_making": "The film is modelled by 8 cubic, periodic and stoichiometric cells of 180 atoms, with no surface and no hydrogen of their own. A learned potential cooled each from a melt, at 10 K/ps from 1,900 to 700 K, at no pressure. r²SCAN relaxed the cells to zero pressure, though a cube keeps a shear stress of about 1 GPa, and aged them: it put a vacancy (neutral, and +2) or a proton at each O, or a hydride beside each metal atom, relaxed, undid that and relaxed again, and kept any form that was over 0.04 eV lower with no O–O or metal–metal bond. A wider search can still find lower ones. A sputtered or ALD film isn't made so, and its structure may differ.", "known_errors": "At 34 sites r²SCAN's search was repeated with twice the effort and another seed. Of their 50 lowest barriers, 37 stayed within 0.05 eV. The rest moved by a median of 24%, and three several-fold, mostly as the defect began in another form. At the full cutoff and with opposite finite differences, 12 hops' r²SCAN prefactors moved by 0.08 of a decade (root mean square; 20%), but the harmonic approximation itself wasn't tested. Converged again in cells eight times as large, in r²SCAN at the lower cutoff, 61 barriers moved by 0.10 eV (root mean square; 12% of their mean), and most where the defect rearranges the film widely. Nine more had saddles whose filled level lay over r²SCAN's conduction edge or within 0.3 eV of it, and at least four of those ionised. Even with their electrons kept at the defect, the nine fell by 25% on average (17% in HSE06 at those structures), and two by over 75%. At the same structures, 31 r²SCAN barriers differed in VASP by 0.05 eV (root mean square; 6%). Against the RPA at the same structures, 36 barriers of defects with H were on average 12% lower in r²SCAN, and 7 to 8% in HSE06 and DD-PBE0, while HISS's scattered by 12%. For 24 of bare vacancies, the root mean square difference was 5% in HSE06 and DD-PBE0, 10% in r²SCAN and 14% in HISS.", "lab_check": "We found no measured barrier or rate that is known to be this defect's, so these values are unchecked. Models of films' anneals and transistors' drift that were built on like calculations have missed their tests against measurements.", "cell": {"atoms": "In24 Ga48 O108", "side_Å": 13.1, "film's_density_g/cm³": 5.82}, "site": "cell 2, site 159 (In4), an O that was chosen at random, apart from its cell's others", "charges": [{"charge": "+1", "start": {"vacant_O_site_in_the_perfect_film": {"its_metals_(and_how_many_O_each_has)": "In at 2.11 Å (6 O), In at 2.20 Å (5 O), In at 2.24 Å (5 O), In at 2.29 Å (6 O)", "Bader_charge_e": -1.29, "electron's_potential_energy_over_the_mean_at_O_eV": 0.09}, "hydrogen_is": "H on metal", "hydrogen": [{"nearest_O_Å": 2.391, "its_metals": "In at 1.90 Å (6 O), In at 1.98 Å (4 O), In at 2.45 Å (5 O)", "Bader_charge_e": -0.46}]}, "search": "36 relaxations at neighbouring places, 30 NEBs and 40 saddles", "hops": [{"hop": "from H on metal to a hydroxyl", "saddles_on_the_way": 1, "H_moves_Å": [1.67], "film's_change": {"furthest_move": "In by 0.31 Å"}, "saddle": {"its_unstable_mode_moves_most": "H", "hydrogen": [{"nearest_O_Å": 1.405, "next_O_Å": 2.56, "between_those_O_Å": 3.03, "nearest_O's_metals": "Ga at 1.92 Å (4 O), In at 2.18 Å (5 O), In at 2.25 Å (5 O)", "its_metals": "In at 2.16 Å (5 O), In at 2.25 Å (4 O)", "Bader_charge_e": -0.03}], "atoms_within_3.5_Å_of_the_moving_H_xyz": "H 0.00 0.00 0.00; O 0.90 -0.53 0.94; In 0.27 0.03 -2.14; In -1.05 1.98 0.15; Ga 1.32 -2.19 0.06; O 1.77 1.33 -1.29; In 2.32 1.19 0.69; O 0.59 2.43 1.27; O 1.60 -1.69 -1.72; In -0.13 -0.99 2.80; O -2.84 1.00 -0.30; O -0.29 -3.10 0.25; O -2.09 -1.31 2.18; In -2.75 -0.15 -2.02", "imaginary_wavenumber_cm⁻¹": 1298}, "end": {"hydrogen_is": "a hydroxyl", "hydrogen": [{"nearest_O_Å": 0.988, "next_O_Å": 2.7, "between_those_O_Å": 3.0, "nearest_O's_metals": "Ga at 1.99 Å (4 O), In at 2.26 Å (5 O), In at 2.38 Å (5 O)", "Bader_charge_e": 0.51}], "trapped_electrons": {"of_the_highest_filled_level": "In with 3 O has 17% (and gains 0.65 e), In with 4 O has 13% (and gains 0.41 e)", "closest_of_those_metals": "In–In at 3.11 Å, against 3.59 in the perfect film"}}, "end_over_the_start_eV": {"r²SCAN": 0.46, "HSE06": 0.41, "DD-PBE0": 0.45, "HISS": 0.62, "HSE06, relaxed": 0.39}, "barrier_eV": {"r²SCAN": 1.06, "HSE06": 1.13, "DD-PBE0": 1.19, "HISS": 1.39, "HSE06, relaxed": 1.13}, "barrier's_range_across_methods": {"eV": 0.33, "percent_of_their_mean": 28}, "zero-point_change_eV": -0.08, "rates": {"100 °C": {"prefactor_THz": 910.0, "log10_of_the_rate_per_second": {"r²SCAN": 0.6, "HSE06": -0.3, "DD-PBE0": -1.1, "HISS": -3.8, "HSE06, relaxed": -0.2}, "range_in_decades": 4.4, "H's_rate_over_D's": 4.0}, "250 °C": {"prefactor_THz": 280.0, "log10_of_the_rate_per_second": {"r²SCAN": 4.2, "HSE06": 3.6, "DD-PBE0": 3.0, "HISS": 1.0, "HSE06, relaxed": 3.6}, "range_in_decades": 3.2, "H's_rate_over_D's": 2.2}, "400 °C": {"prefactor_THz": 180.0, "log10_of_the_rate_per_second": {"r²SCAN": 6.3, "HSE06": 5.8, "DD-PBE0": 5.4, "HISS": 3.8, "HSE06, relaxed": 5.8}, "range_in_decades": 2.5, "H's_rate_over_D's": 1.8}}}, {"hop": "from H on metal to a hydroxyl", "saddles_on_the_way": 1, "H_moves_Å": [3.78], "film's_change": {"furthest_move": "O by 0.86 Å", "move_over_0.5_Å": "1 O and 2 In", "bonds_broken": "3 In–O"}, "saddle": {"its_unstable_mode_moves_most": "H", "hydrogen": [{"nearest_O_Å": 1.496, "its_metals": "In at 1.88 Å (4 O), In at 2.12 Å (4 O)", "Bader_charge_e": -0.13}], "atoms_within_3.5_Å_of_the_moving_H_xyz": "H 0.00 0.00 0.00; O 1.42 0.47 0.08; In -0.37 -1.44 -1.15; In -1.33 1.02 1.30; In 1.96 0.05 2.00; O 0.21 1.34 2.54; O 0.69 -1.63 2.29; Ga 2.70 0.39 -1.20; O -1.96 -0.44 -2.26; O 1.26 -2.72 -0.47; O 1.56 0.33 -2.72; O -3.10 0.00 0.94; O -1.93 2.76 0.21", "imaginary_wavenumber_cm⁻¹": 1139}, "end": {"hydrogen_is": "a hydroxyl", "hydrogen": [{"nearest_O_Å": 0.989, "next_O_Å": 1.95, "between_those_O_Å": 2.93, "nearest_O's_metals": "Ga at 1.90 Å (4 O), In at 2.16 Å (5 O)", "Bader_charge_e": 0.62}], "trapped_electrons": {"of_the_highest_filled_level": "In with 4 O has 23% (and gains 0.70 e), In with 3 O has 17% (and gains 0.41 e)", "closest_of_those_metals": "In–In at 2.99 Å, against 3.59 in the perfect film"}}, "end_over_the_start_eV": {"r²SCAN": -0.07, "HSE06": -0.27, "DD-PBE0": -0.25, "HISS": -0.2, "HSE06, relaxed": -0.27}, "barrier_eV": {"r²SCAN": 1.23, "HSE06": 1.16, "DD-PBE0": 1.18, "HISS": 1.21, "HSE06, relaxed": 1.15}, "barrier's_range_across_methods": {"eV": 0.08, "percent_of_their_mean": 7}, "zero-point_change_eV": -0.04, "rates": {"100 °C": {"prefactor_THz": 280.0, "log10_of_the_rate_per_second": {"r²SCAN": -2.2, "HSE06": -1.2, "DD-PBE0": -1.4, "HISS": -1.9, "HSE06, relaxed": -1.1}, "range_in_decades": 1.1, "H's_rate_over_D's": 3.1}, "250 °C": {"prefactor_THz": 150.0, "log10_of_the_rate_per_second": {"r²SCAN": 2.3, "HSE06": 3.0, "DD-PBE0": 2.8, "HISS": 2.5, "HSE06, relaxed": 3.0}, "range_in_decades": 0.8, "H's_rate_over_D's": 2.0}, "400 °C": {"prefactor_THz": 110.0, "log10_of_the_rate_per_second": {"r²SCAN": 4.8, "HSE06": 5.4, "DD-PBE0": 5.3, "HISS": 5.0, "HSE06, relaxed": 5.4}, "range_in_decades": 0.6, "H's_rate_over_D's": 1.7}}}, {"hop": "H moves among the metals", "saddles_on_the_way": 1, "H_moves_Å": [3.42], "film's_change": {"furthest_move": "O by 0.89 Å", "move_over_0.5_Å": "1 O", "bonds_broken": "1 Ga–O", "bonds_made": "1 In–O"}, "saddle": {"its_unstable_mode_moves_most": "H", "hydrogen": [{"nearest_O_Å": 2.127, "its_metals": "Ga at 1.54 Å (3 O), In at 2.07 Å (6 O)", "Bader_charge_e": -0.4}], "atoms_within_3.5_Å_of_the_moving_H_xyz": "H 0.00 0.00 0.00; Ga 0.27 -0.85 1.26; In -0.51 0.99 -1.75; O 0.65 -0.71 -1.90; O 0.16 0.65 2.35; O 0.57 2.38 -0.46; O -1.20 -2.03 1.28; O -2.23 -0.64 -1.90; In 1.30 2.23 1.56; Ga 2.47 -0.69 -1.77; O 1.67 -1.86 1.96", "imaginary_wavenumber_cm⁻¹": 225}, "end": {"hydrogen_is": "H on metal", "hydrogen": [{"nearest_O_Å": 2.216, "its_metals": "Ga at 1.54 Å (3 O), Ga at 2.10 Å (5 O)", "Bader_charge_e": -0.41}]}, "end_over_the_start_eV": {"r²SCAN": 1.68, "HSE06": 1.75, "DD-PBE0": 1.78, "HISS": 1.9, "HSE06, relaxed": 1.74}, "barrier_eV": {"r²SCAN": 1.99, "HSE06": 2.05, "DD-PBE0": 2.08, "HISS": 2.17, "HSE06, relaxed": 2.05}, "barrier's_range_across_methods": {"eV": 0.18, "percent_of_their_mean": 9}, "zero-point_change_eV": -0.04, "rates": {"100 °C": {"prefactor_THz": 42.0, "log10_of_the_rate_per_second": {"r²SCAN": -13.3, "HSE06": -14.1, "DD-PBE0": -14.5, "HISS": -15.7, "HSE06, relaxed": -14.1}, "range_in_decades": 2.4, "H's_rate_over_D's": 1.1}, "250 °C": {"prefactor_THz": 43.0, "log10_of_the_rate_per_second": {"r²SCAN": -5.6, "HSE06": -6.1, "DD-PBE0": -6.4, "HISS": -7.3, "HSE06, relaxed": -6.1}, "range_in_decades": 1.7, "H's_rate_over_D's": 1.1}, "400 °C": {"prefactor_THz": 45.0, "log10_of_the_rate_per_second": {"r²SCAN": -1.3, "HSE06": -1.7, "DD-PBE0": -1.9, "HISS": -2.6, "HSE06, relaxed": -1.7}, "range_in_decades": 1.4, "H's_rate_over_D's": 1.1}}}]}], "note_on_the_runs": "A run of rough relaxations has up to four, with the time of all and the steps of the longest.", "run_times": ["rough r²SCAN relaxations of a search, in our DFT code, 9 runs (180 atoms): 682 to 1,198 s each on 4 vCPUs (AMD EPYC, Intel Xeon).", "rough r²SCAN bands, with their saddles and descents, in our DFT code, 27 runs (180 atoms): 237 to 14,361 s each on 4 vCPUs (AMD EPYC, Intel Xeon).", "rough r²SCAN bands, with their saddles and descents, in our DFT code, 3 runs (180 atoms): 49 to 82 s each on one H100.", "r²SCAN saddle search and single point, in our DFT code, 3 runs (180 atoms): 421 to 722 s each on 8 vCPUs (Intel Xeon).", "single points in HSE06, DD-PBE0, HISS, with the search for lower states, in our DFT code, 6 runs (180 atoms): 41 to 85 s each on one H100.", "HSE06 saddle search and single point, in our DFT code, 3 runs (180 atoms): 32 to 37 s each on one H100.", "r²SCAN relaxation and single point, in our DFT code, 3 runs (180 atoms): 182 to 595 s each on 8 vCPUs (AMD EPYC, Intel Xeon).", "HSE06 relaxation and single point, in our DFT code, 3 runs (180 atoms): 28 to 32 s each on one H100.", "the whole cell's rough r²SCAN force constants, by finite differences, in our DFT code, 4 runs (180 atoms): 228 to 290 s each on one H100."]}